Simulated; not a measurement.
{"series": "Paramagnetic pairs with Al on a site of Zr in monoclinic ZrO₂, at the charge 0", "what_changes": "its partner (a small v is a vacancy)", "about": "These values are gathered from the members' own records, and the series may have further members that aren't given here. A pair of members is compared in the methods that have both. The methods disagree on it if two put it in opposite orders, each by more than any stated margin, and it's otherwise too close to tell if one is within that margin. Signs are counted likewise. A percentage is null where the mean size is within the margin. Agreement between methods doesn't show that they're right.", "quantities": [{"quantity": "the principal hyperfine coupling of ¹⁷O, for the shell and along the axis where it's largest in HSE06, in MHz", "methods_and_checks": ["These are calculated by DFT in VASP, in HSE06, a dielectric-dependent PBE0, r²SCAN and PBEsol, all at HSE06's static structure, with no spin–orbit coupling. Even in the hybrids, a small isotropic part can be off by tens of per cent or more for that reason, as each record's tests on radicals show. Each cell has one k-point. For the same spin density a coupling goes as 1/S. Against measured couplings, HSE06's median error in size was 7% for nuclei other than transition-metal guests' own, which passed our check, and 39% for those, which missed it: d³ and d⁵ ions were too small, and the d⁷ and d⁸ ions of Co, Ni and Cu too large."], "members": [{"member": "C_O, S = 1/2", "note": "on site 2 of O's 2 kinds (3 Zr at a mean 2.09 Å in the crystal); a small coupling of Zr is rough; never the lowest charge", "HSE06": -35.4, "DD-PBE0": -34.6, "r²SCAN": -44.5, "PBEsol": -29.0}, {"member": "Ge_Zr, S = 1/2", "note": "a small coupling of Zr is rough; perhaps not the lowest state", "HSE06": -300.0, "DD-PBE0": -291.0, "r²SCAN": -331.0, "PBEsol": -227.0}, {"member": "Hf_Zr, S = 1/2", "note": "a small coupling of Zr is rough; perhaps not the lowest state", "HSE06": -308.0, "DD-PBE0": -300.0, "r²SCAN": -336.0, "PBEsol": -211.0}, {"member": "Si_Zr, S = 1/2", "note": "a small coupling of Zr is rough; perhaps not the lowest state", "HSE06": -267.0, "DD-PBE0": -258.0, "r²SCAN": -280.0, "PBEsol": -209.0}, {"member": "v_O, S = 1/2", "note": "on site 2 of O's 2 kinds (3 Zr at a mean 2.09 Å in the crystal); a small coupling of Zr is rough; the PAW file's error in its metal's a is large", "HSE06": -16.5, "DD-PBE0": -16.6, "r²SCAN": -18.5, "PBEsol": -16.4}], "agreement": {"margin": 1.0, "all methods": {"on_each_member's_sign": {"agree": 5, "disagree": 0}, "on_each_pair's_order": {"agree": 9, "disagree": 1}}, "DD-PBE0 against HSE06": {"on_each_member's_sign": {"agree": 5, "disagree": 0}, "on_each_pair's_order": {"agree": 10, "disagree": 0}, "mean_difference": 5.34, "mean_absolute_difference_as_percent_of_the_mean_size": 2.9, "mean_absolute_difference_in_changes_between_members_as_percent_of_their_mean_size": 3.1}, "r²SCAN against HSE06": {"on_each_member's_sign": {"agree": 5, "disagree": 0}, "on_each_pair's_order": {"agree": 10, "disagree": 0}, "mean_difference": -16.6, "mean_absolute_difference_as_percent_of_the_mean_size": 9.0, "mean_absolute_difference_in_changes_between_members_as_percent_of_their_mean_size": 9.1}, "PBEsol against HSE06": {"on_each_member's_sign": {"agree": 5, "disagree": 0}, "on_each_pair's_order": {"agree": 9, "disagree": 1}, "mean_difference": 46.9, "mean_absolute_difference_as_percent_of_the_mean_size": 25.3, "mean_absolute_difference_in_changes_between_members_as_percent_of_their_mean_size": 30.7}}}, {"quantity": "the principal hyperfine coupling of ⁹¹Zr, for the shell and along the axis where it's largest in HSE06, in MHz", "methods_and_checks": ["These are calculated by DFT in VASP, in HSE06, a dielectric-dependent PBE0, r²SCAN and PBEsol, all at HSE06's static structure, with no spin–orbit coupling. Even in the hybrids, a small isotropic part can be off by tens of per cent or more for that reason, as each record's tests on radicals show. Each cell has one k-point. For the same spin density a coupling goes as 1/S. Against measured couplings, HSE06's median error in size was 7% for nuclei other than transition-metal guests' own, which passed our check, and 39% for those, which missed it: d³ and d⁵ ions were too small, and the d⁷ and d⁸ ions of Co, Ni and Cu too large."], "members": [{"member": "C_O, S = 1/2", "note": "on site 2 of O's 2 kinds (3 Zr at a mean 2.09 Å in the crystal); a small coupling of Zr is rough; never the lowest charge", "HSE06": 14.8, "DD-PBE0": 15.5, "r²SCAN": 16.0, "PBEsol": 14.5}, {"member": "Ge_Zr, S = 1/2", "note": "a small coupling of Zr is rough; perhaps not the lowest state", "HSE06": 5.4, "DD-PBE0": 4.72, "r²SCAN": 5.43, "PBEsol": 4.31}, {"member": "Hf_Zr, S = 1/2", "note": "a small coupling of Zr is rough; perhaps not the lowest state", "HSE06": 10.3, "DD-PBE0": 9.78, "r²SCAN": 10.1, "PBEsol": 8.28}, {"member": "Si_Zr, S = 1/2", "note": "a small coupling of Zr is rough; perhaps not the lowest state", "HSE06": 12.9, "DD-PBE0": 11.7, "r²SCAN": 11.5, "PBEsol": 9.52}, {"member": "v_O, S = 1/2", "note": "on site 2 of O's 2 kinds (3 Zr at a mean 2.09 Å in the crystal); a small coupling of Zr is rough; the PAW file's error in its metal's a is large", "HSE06": -123.0, "DD-PBE0": -125.0, "r²SCAN": -122.0, "PBEsol": -127.0}], "agreement": {"margin": 1.0, "all methods": {"on_each_member's_sign": {"agree": 5, "disagree": 0}, "on_each_pair's_order": {"agree": 10, "disagree": 0}}, "DD-PBE0 against HSE06": {"on_each_member's_sign": {"agree": 5, "disagree": 0}, "on_each_pair's_order": {"agree": 10, "disagree": 0}, "mean_difference": -0.74, "mean_absolute_difference_as_percent_of_the_mean_size": 3.1, "mean_absolute_difference_in_changes_between_members_as_percent_of_their_mean_size": 2.1}, "r²SCAN against HSE06": {"on_each_member's_sign": {"agree": 5, "disagree": 0}, "on_each_pair's_order": {"agree": 10, "disagree": 0}, "mean_difference": 0.126, "mean_absolute_difference_as_percent_of_the_mean_size": 2.3, "mean_absolute_difference_in_changes_between_members_as_percent_of_their_mean_size": 2.3}, "PBEsol against HSE06": {"on_each_member's_sign": {"agree": 5, "disagree": 0}, "on_each_pair's_order": {"agree": 10, "disagree": 0}, "mean_difference": -2.16, "mean_absolute_difference_as_percent_of_the_mean_size": 6.5, "mean_absolute_difference_in_changes_between_members_as_percent_of_their_mean_size": 3.4}}}]}